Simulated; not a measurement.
{"material": "P6₂22 NbSi₂(0001) on P-1 In₄Sn₃O₁₂(001)", "family": "metals on semiconductors and insulators", "design": {"substrate": "In4Sn3O12", "film": "NbSi2", "fit": 1}, "method": "One abrupt interface between two stoichiometric slabs in vacuum, at 0 K, with the film strained to the substrate. Indices are on the axes of each space group's standard setting. Each crystal was relaxed beforehand in r²SCAN+rVV10 in VASP. The learned potential PET-MAD ranked its faces and endings, and with D3 chose the arrangement, and but for magnetic metals and some other magnets set the film's thinning and inner displacements and each slab's far face, which DFT holds as they are. r²SCAN+rVV10 in our DFT code (PAW, 480 eV, dipole correction) relaxed up to 6 Å on each side of the interface, and the same atoms of each slab alone, for up to three pairs of endings. The values are those of the pair with the highest work of separation less the cost of its two cuts, which is the potential's less what the bare slabs gain in DFT. Band edges are those of the unstrained bulk crystals in HSE06, plus any spin–orbit shift from r²SCAN in VASP, lined up by the atoms' potentials in each slab's middle, and followed to the interface along any field there.", "check_against_measurements": {"summary": "The barriers were compared with published measurements on 249 pairs, whatever face was measured and with a pair's two barriers related by its measured gap, and were 0.45 eV off for electrons and 0.53 for holes (root mean square), with the largest misses on wide gaps. Their differences between two substrates under one metal beat predicting none, though for electrons only narrowly without the gaps of over 5 eV, but those between two metals on one substrate didn't: they were 0.44 eV off against 0.38, though 70% of those measured at 0.2 eV or more had the right sign. The works were compared with those of 62 pairs, mostly from liquid drops on ceramics or glass and then raised by 28% (the median by which the solid metals' calculated surface energies exceed their liquids' measured surface tensions), and were 0.76 J/m² too high on average, most of all on nitrides, SiC and diamond, and their differences were worse than predicting none (1.04 against 0.54 J/m²). The dipole is unchecked. Where two metals' barriers were calculated to differ by 0.65 eV or more, the measured difference was typically a third of that, so a ranking of metals is the calculation's, and may not hold in real contacts. The 25 electron barriers that were calculated at 0.6 eV or less, with 1.5 eV or more for holes, were 0.5 eV too low on average. About a fifth of the library was added after this comparison: most of its magnets, ordered alloys and semimetals, every crystal of over 24 atoms, and those with Pr, Nd or a noble gas. Eleven electron barriers with those metals, seven of them Cr's, were then 0.77 eV off, or 0.43 without Cr on BN, which was 2.2 eV too low. Three more were stopped unfinished.", "properties": {"electron barrier": {"bar": "missed, with an error in a change of substrate of 0.63 eV, against a bar of 0.40 and 1.31 for predicting no change", "least_change_taken_as_resolved": "0.65 eV"}, "hole barrier": {"bar": "missed, with an error in a change of substrate of 0.80 eV, against a bar of 0.40 and 1.71 for predicting no change", "least_change_taken_as_resolved": "0.8 eV"}}, "failed": {"a barrier's change between two metals on one substrate": "an error of 0.44 eV, against a bar of 0.40 and 0.38 for predicting no change", "work of separation": "an error in a change of 1.04 J/m², against a bar of 0.45 and 0.54 for predicting no change"}}, "known_limit": "Against measurements of liquid metals on crystals with a gap, this method's works of separation did worse than predicting no change. They are those of ideal, clean faces, and can be many times the measured ones, above all on diamond, SiC and nitrides.", "warnings": ["Only those faces of In₄Sn₃O₁₂ that have small cells were tried, so it may have one of lower energy.", "In₄Sn₃O₁₂ is an ordered cell, which stands for a crystal whose mixed atoms are usually disordered.", "Nothing tests how far the two crystals would react in time, or whether this interface could be grown. Other faces, endings or oxygen contents can give very different values."], "caution": "Some of these results are doubtful; see the notes after them.", "substrate": {"formula": "In4Sn3O12", "space_group": "P-1", "lattice_lengths_A": [6.178, 6.266, 12.492], "face": "(001)", "cells_in_the_ending": 1, "outer_planes_before_relaxing": "InO₂, SnO at 0.7 Å, O at 1.5 Å, InO at 1.9 Å", "on_the_relaxed_bare_face": "each element's outermost atom lies at a depth of 0.0 Å for O, 0.4 Å for In and 1.2 Å for Sn", "hse06_gap_eV": 2.78, "r2scan_rvv10_gap_without_spin_orbit_coupling_eV": 1.78, "spin_orbit_coupling_included": true, "bare_ionisation_energy_eV": 8.27, "bare_electron_affinity_eV": 5.49}, "film": {"formula": "NbSi2", "space_group": "P6_222", "lattice_lengths_A": [4.785, 4.785, 6.576], "face": "(0001)", "cells_in_the_ending": 1, "outer_planes_before_relaxing": "NbSi₂, NbSi₂ at 2.2 Å", "on_the_relaxed_bare_face": "each element's outermost atom lies at a depth of 0.0 Å for Si and 0.1 Å for Nb", "note": "The lattice lengths are the unstrained crystal's, and the bare levels the strained film's.", "bare_work_function_eV": 3.93}, "fit": "4 cells of NbSi₂(0001) on 2 of In₄Sn₃O₁₂(001), with [1-100] along [110], in 76.4 Å² and 224 atoms; the film is strained by −0.7% and −3.0% in the plane and +0.9% along its normal", "values": {"electron_barrier_eV": -0.25, "hole_barrier_eV": 3.03, "work_of_separation_J_per_m2": 2.22, "shortest_distance_across_A": 1.69, "interface_dipole_eV": -1.3}, "standard_errors": {"work_of_separation_J_per_m2": 0.1, "electron_barrier_eV": 0.26, "hole_barrier_eV": 0.26, "interface_dipole_eV": 0.28, "shortest_distance_across_A": 0.01}, "definitions": {"electron_barrier_eV": "The substrate's conduction edge less the Fermi level.", "hole_barrier_eV": "The Fermi level less the substrate's valence edge.", "work_of_separation_J_per_m2": "The energy to part the interface into two relaxed slabs, with the film still strained.", "shortest_distance_across_A": "The shortest distance between an atom of the substrate and one of the film.", "interface_dipole_eV": "How far joining raises the film's levels against the substrate's, from where a common vacuum level puts them.", "standard_errors": "Rough allowances for tied endings, a field in a slab, charge in r²SCAN's bands or a semimetal's gap on the k-mesh. They aren't statistical, and leave out the method's own error."}, "search": ["the learned potential PET-MAD, with D3's dispersion, relaxed 30 placings of 3 pairs of endings, and has a work of separation of 2.42 J/m² for this one", "In₄Sn₃O₁₂ ends, before relaxing and in one cell of its face, in InO₂, SnO at 0.7 Å, O at 1.5 Å, InO at 1.9 Å", "NbSi₂ ends, before relaxing and in one cell of its face, in NbSi₂, NbSi₂ at 2.2 Å", "NbSi₂ is chiral, and the search may have laid it in either hand"], "other_endings": ["in the same DFT with In₄Sn₃O₁₂ ending in SnO₂, InO at 0.6 Å, O at 1.4 Å, InO at 1.9 Å, which ranks 0.07 J/m² behind: electron barrier −0.37 eV, hole barrier 3.15 eV, dipole −1.09 eV and work of separation 2.03 J/m², with a bare ionisation energy of 8.17 eV for In₄Sn₃O₁₂ and Si–O nearest across (its joined cell's furthest atom, of O, moved 1.34 Å; less sure, for charge in r²SCAN's own bands, a negative barrier, a rearranged joined cell and the start of a reaction or of mixing)", "in the same DFT with In₄Sn₃O₁₂ ending in InO, O at 0.5 Å, SnO at 1.3 Å, InO₂ at 1.9 Å (the cut goes through a plane of InO₂, and leaves it partly filled, with InO), which ranks 0.39 J/m² behind: electron barrier −0.78 eV, hole barrier 3.56 eV, dipole −1.02 eV and work of separation 1.82 J/m², with a bare ionisation energy of 8.51 eV for In₄Sn₃O₁₂ and Si–O nearest across (its joined cell's furthest atom, of O, moved 0.61 Å; less sure, for charge in r²SCAN's own bands, a negative barrier and the start of a reaction or of mixing)", "another pair of endings ties with the first, in this ranking or in the potential's alone, so its values could have come first"], "bonding": "shortest distance across 1.69 Å (Si–O, the film's atom first); contacts within 1.17 times their covalent radii and 0.7 Å of both atoms' shortest: Si–O 2.6 per nm² at 1.69 Å, Nb–O 2.6 per nm² at 1.87–2.18 Å, Si–Sn 1.3 per nm² at 2.71 Å, Nb–In 1.3 per nm² at 2.73 Å, Si–In 1.3 per nm² at 2.75 Å, Nb–Sn 1.3 per nm² at 2.77 Å", "structure": {"cell_A": [[5.167, 6.184, 0.0], [-7.189, 6.184, 0.0], [0.0, 0.0, 50.4]], "symbols": "O O In Sn O O In O O Sn O O In O In O Sn O O O O Sn O In O In O O Sn O O In O O Sn In O O O O In Sn O O In O O Sn O O In O In O Sn O O O O Sn O In O In O O Sn O O In O O Sn In O O O O In Sn O O In O O Sn O O In O In O Sn O O O O Sn O In O In O O Sn O O In O O Sn In O O O O In Sn O O In O O Sn O O In O In O Sn O O O O Sn O In O In O O Sn O O In O O Sn In O O Nb Si Si Nb Si Si Nb Si Si Nb Si Si Nb Si Si Nb Si Si Nb Si Si Nb Si Si Nb Si Si Nb Si Si Nb Si Si Nb Si Si Nb Si Si Nb Si Si Nb Si Si Nb Si Si Nb Si Si Nb Si Si Nb Si Si Nb Si Si Nb Si Si Nb Si Si Nb Si Si Nb Si Si", "substrate_atoms": 152, "positions_from_the_learned_potential_A": [[-2.74, 11.33, 7.05], [-5.38, 6.7, 7.3], [2.72, 6.0, 7.43], [1.92, 2.3, 8.22], [-3.28, 8.29, 7.85], [1.47, 4.24, 8.37], [-0.52, 5.46, 8.66], [0.37, 1.51, 9.24], [3.3, 6.16, 9.52], [-2.54, 8.14, 9.76], [-2.2, 10.11, 10.12], [-4.52, 8.65, 10.22], [2.34, 4.61, 10.52], [0.51, 5.73, 10.73], [-5.87, 7.65, 11.58], [-1.85, 7.93, 11.69], [-0.62, 4.43, 12.06], [3.56, 5.1, 12.18], [1.22, 3.58, 12.22], [-4.33, 7.72, 13.17], [-6.66, 6.21, 13.22], [-2.49, 6.87, 13.32], [-2.26, 9.63, 13.77], [2.75, 3.62, 13.83], [2.53, 5.56, 14.6], [-5.51, 6.76, 14.91], [1.41, 2.71, 15.18], [-1.88, 7.4, 15.25], [-0.5, 3.19, 15.69], [-0.28, 5.2, 16.07], [-3.45, 9.75, 16.31], [3.54, 5.77, 16.5], [-4.48, 7.01, 16.82], [0.32, 2.93, 17.57], [-4.79, 8.86, 17.63], [0.42, 5.59, 18.11], [2.31, 4.69, 18.29], [-1.66, 6.21, 18.29], [-5.54, 7.51, 19.18], [-3.33, 9.03, 19.19], [-1.44, 8.13, 19.36], [3.76, 4.86, 19.85], [-0.33, 4.61, 19.9], [-2.72, 6.71, 20.65], [-4.57, 7.95, 20.97], [2.43, 3.97, 21.16], [0.27, 2.34, 21.41], [0.49, 4.35, 21.79], [-5.32, 6.32, 22.23], [-2.43, 11.01, 22.3], [-1.69, 6.97, 22.56], [-3.55, 8.16, 22.87], [-3.77, 10.1, 23.64], [1.24, 4.09, 23.71], [-4.7, 6.85, 24.15], [0.48, 1.33, 24.25], [3.3, 6.0, 24.3], [-2.26, 10.15, 25.29], [-4.58, 8.65, 25.32], [0.62, 3.09, 25.4], [0.85, 5.86, 25.87], [4.83, 6.06, 25.86], [-1.55, 7.97, 26.69], [-3.38, 9.14, 26.96], [3.58, 5.12, 27.41], [1.11, 3.66, 27.41], [1.53, 5.6, 27.78], [-4.51, 7.7, 28.12], [-0.4, 6.11, 28.42], [0.52, 2.0, 28.73], [-2.39, 9.3, 28.94], [2.34, 5.48, 29.66], [-2.8, 11.29, 29.5], [-3.5, 7.72, 30.01], [-1.23, 7.31, 30.97], [1.22, 2.84, 30.74], [-1.73, 5.15, 7.05], [0.8, 6.7, 7.3], [-3.46, 6.0, 7.43], [0.91, 8.49, 8.22], [-2.27, 2.1, 7.85], [-4.71, 4.24, 8.37], [-1.53, 11.65, 8.66], [-0.64, 7.69, 9.24], [-2.88, 6.16, 9.52], [-1.52, 1.96, 9.76], [-1.19, 3.92, 10.12], [1.66, 8.65, 10.22], [-3.84, 4.61, 10.52], [-5.67, 5.73, 10.73], [0.3, 7.65, 11.58], [-0.84, 1.75, 11.69], [-1.63, 10.61, 12.06], [-2.62, 5.1, 12.18], [0.21, 9.77, 12.22], [1.85, 7.72, 13.17], [-0.49, 6.21, 13.22], [3.68, 6.87, 13.32], [-1.25, 3.45, 13.77], [-3.43, 3.62, 13.83], [-3.65, 5.56, 14.6], [0.67, 6.76, 14.91], [0.4, 8.9, 15.18], [-0.87, 1.21, 15.25], [-1.51, 9.38, 15.69], [-1.29, 11.39, 16.07], [-2.44, 3.56, 16.31], [-2.63, 5.77, 16.5], [1.7, 7.01, 16.82], [-0.7, 9.11, 17.57], [1.39, 8.86, 17.63], [-5.76, 5.59, 18.11], [-3.87, 4.69, 18.29], [4.52, 6.21, 18.29], [0.64, 7.51, 19.18], [-2.32, 2.85, 19.19], [-0.43, 1.95, 19.36], [-2.41, 4.86, 19.85], [-1.34, 10.79, 19.9], [3.46, 6.71, 20.65], [1.61, 7.95, 20.97], [-3.75, 3.97, 21.16], [-0.74, 8.52, 21.41], [-0.52, 10.53, 21.79], [0.86, 6.32, 22.23], [-1.42, 4.83, 22.3], [-0.68, 0.78, 22.56], [2.63, 8.16, 22.87], [-2.76, 3.92, 23.64], [0.23, 10.27, 23.71], [1.47, 6.85, 24.15], [-0.53, 7.51, 24.25], [-2.87, 6.0, 24.3], [-1.2, 3.92, 25.24], [1.59, 8.61, 25.3], [-0.41, 9.29, 25.37], [-5.37, 5.93, 25.87], [-1.33, 6.05, 25.85], [-0.52, 1.75, 26.77], [-2.35, 2.98, 26.93], [-2.73, 5.06, 27.04], [0.14, 9.87, 27.3], [-4.52, 5.62, 27.73], [1.66, 7.68, 28.09], [-6.36, 5.96, 28.6], [-0.47, 8.31, 28.58], [-1.5, 3.15, 28.93], [-3.34, 5.68, 29.47], [-1.46, 4.99, 29.76], [2.4, 7.87, 30.01], [-0.78, 0.91, 30.25], [0.39, 9.48, 30.24], [3.39, 4.68, 43.29], [0.7, 5.26, 43.35], [1.69, 2.55, 43.35], [1.2, 3.9, 41.14], [-3.28, 9.56, 41.14], [-1.52, 4.43, 41.15], [-0.61, 5.45, 38.94], [2.04, 4.99, 38.95], [0.35, 2.82, 38.95], [3.38, 4.67, 36.74], [0.76, 5.24, 36.75], [1.63, 2.57, 36.75], [1.18, 3.91, 34.56], [-3.29, 9.54, 34.55], [-1.51, 4.46, 34.54], [-0.68, 5.56, 32.34], [2.11, 5.03, 32.38], [0.27, 2.98, 32.13], [-0.21, 7.77, 43.29], [-2.89, 8.35, 43.35], [-1.9, 5.64, 43.35], [-2.4, 7.0, 41.14], [0.32, 6.47, 41.14], [-5.12, 7.53, 41.15], [-4.2, 8.54, 38.94], [-1.56, 8.08, 38.95], [-3.24, 5.91, 38.95], [-0.21, 7.77, 36.74], [-2.84, 8.33, 36.74], [-1.97, 5.67, 36.75], [-2.4, 7.01, 34.55], [0.31, 6.46, 34.58], [-5.15, 7.5, 34.58], [-4.32, 8.57, 32.44], [-1.69, 8.21, 32.31], [-3.41, 5.92, 32.45], [-1.0, 3.13, 43.29], [-3.68, 3.71, 43.35], [2.48, 7.19, 43.35], [1.98, 8.54, 41.14], [-0.47, 1.83, 41.14], [-0.74, 9.07, 41.15], [0.18, 10.09, 38.94], [-2.34, 3.44, 38.95], [1.14, 7.45, 38.95], [-1.0, 3.14, 36.74], [-3.61, 3.7, 36.78], [2.41, 7.2, 36.76], [1.99, 8.55, 34.59], [-0.47, 1.82, 34.55], [-0.69, 9.11, 34.51], [0.26, 9.99, 32.03], [-2.19, 3.39, 32.42], [1.24, 7.39, 32.46], [-4.59, 6.22, 43.29], [-0.09, 0.62, 43.35], [-1.12, 10.28, 43.35], [-1.61, 11.63, 41.14], [-4.06, 4.92, 41.14], [2.86, 5.98, 41.15], [3.78, 6.99, 38.94], [-5.94, 6.54, 38.95], [-2.46, 10.55, 38.95], [-4.59, 6.22, 36.75], [-0.03, 0.6, 36.75], [-1.18, 10.29, 36.76], [-1.64, 11.6, 34.57], [-4.1, 4.89, 34.56], [2.86, 5.99, 34.55], [3.88, 7.01, 32.34], [-5.85, 6.41, 32.43], [-2.52, 10.58, 32.16]], "relaxed_positions_A": [[-2.74, 11.33, 7.05], [-5.38, 6.7, 7.3], [2.72, 6.0, 7.43], [1.92, 2.3, 8.22], [-3.28, 8.29, 7.85], [1.47, 4.24, 8.37], [-0.52, 5.46, 8.66], [0.37, 1.51, 9.24], [3.3, 6.16, 9.52], [-2.54, 8.14, 9.76], [-2.2, 10.11, 10.12], [-4.52, 8.65, 10.22], [2.34, 4.61, 10.52], [0.51, 5.73, 10.73], [-5.87, 7.65, 11.58], [-1.85, 7.93, 11.69], [-0.62, 4.43, 12.06], [3.56, 5.1, 12.18], [1.22, 3.58, 12.22], [-4.33, 7.72, 13.17], [-6.66, 6.21, 13.22], [-2.49, 6.87, 13.32], [-2.26, 9.63, 13.77], [2.75, 3.62, 13.83], [2.53, 5.56, 14.6], [-5.51, 6.76, 14.91], [1.41, 2.71, 15.18], [-1.88, 7.4, 15.25], [-0.5, 3.19, 15.69], [-0.28, 5.2, 16.07], [-3.45, 9.75, 16.31], [3.54, 5.77, 16.5], [-4.48, 7.01, 16.82], [0.32, 2.93, 17.57], [-4.79, 8.86, 17.63], [0.42, 5.59, 18.11], [2.31, 4.69, 18.29], [-1.66, 6.21, 18.29], [-5.54, 7.51, 19.18], [-3.33, 9.03, 19.19], [-1.44, 8.13, 19.36], [3.76, 4.86, 19.85], [-0.33, 4.61, 19.9], [-2.72, 6.71, 20.65], [-4.57, 7.95, 20.97], [2.43, 3.97, 21.16], [0.27, 2.34, 21.41], [0.49, 4.35, 21.79], [-5.32, 6.32, 22.23], [-2.43, 11.01, 22.3], [-1.69, 6.97, 22.56], [-3.55, 8.16, 22.87], [-3.77, 10.1, 23.64], [1.24, 4.09, 23.71], [-4.7, 6.85, 24.15], [0.48, 1.33, 24.25], [3.3, 6.0, 24.3], [-2.25, 10.15, 25.25], [-4.59, 8.65, 25.31], [0.61, 3.09, 25.42], [0.86, 5.86, 25.85], [4.84, 6.04, 25.9], [-1.56, 7.98, 26.66], [-3.39, 9.14, 26.96], [3.54, 5.1, 27.35], [1.09, 3.66, 27.39], [1.54, 5.6, 27.78], [-4.55, 7.7, 28.12], [-0.42, 6.09, 28.36], [0.5, 2.0, 28.74], [-2.41, 9.26, 28.9], [2.35, 5.5, 29.64], [-2.77, 11.26, 29.56], [-3.5, 7.74, 30.01], [-1.26, 7.34, 30.9], [1.21, 2.81, 30.75], [-1.73, 5.15, 7.05], [0.8, 6.7, 7.3], [-3.46, 6.0, 7.43], [0.91, 8.49, 8.22], [-2.27, 2.1, 7.85], [-4.71, 4.24, 8.37], [-1.53, 11.65, 8.66], [-0.64, 7.69, 9.24], [-2.88, 6.16, 9.52], [-1.52, 1.96, 9.76], [-1.19, 3.92, 10.12], [1.66, 8.65, 10.22], [-3.84, 4.61, 10.52], [-5.67, 5.73, 10.73], [0.3, 7.65, 11.58], [-0.84, 1.75, 11.69], [-1.63, 10.61, 12.06], [-2.62, 5.1, 12.18], [0.21, 9.77, 12.22], [1.85, 7.72, 13.17], [-0.49, 6.21, 13.22], [3.68, 6.87, 13.32], [-1.25, 3.45, 13.77], [-3.43, 3.62, 13.83], [-3.65, 5.56, 14.6], [0.67, 6.76, 14.91], [0.4, 8.9, 15.18], [-0.87, 1.21, 15.25], [-1.51, 9.38, 15.69], [-1.29, 11.39, 16.07], [-2.44, 3.56, 16.31], [-2.63, 5.77, 16.5], [1.7, 7.01, 16.82], [-0.7, 9.11, 17.57], [1.39, 8.86, 17.63], [-5.76, 5.59, 18.11], [-3.87, 4.69, 18.29], [4.52, 6.21, 18.29], [0.64, 7.51, 19.18], [-2.32, 2.85, 19.19], [-0.43, 1.95, 19.36], [-2.41, 4.86, 19.85], [-1.34, 10.79, 19.9], [3.46, 6.71, 20.65], [1.61, 7.95, 20.97], [-3.75, 3.97, 21.16], [-0.74, 8.52, 21.41], [-0.52, 10.53, 21.79], [0.86, 6.32, 22.23], [-1.42, 4.83, 22.3], [-0.68, 0.78, 22.56], [2.63, 8.16, 22.87], [-2.76, 3.92, 23.64], [0.23, 10.27, 23.71], [1.47, 6.85, 24.15], [-0.53, 7.51, 24.25], [-2.87, 6.0, 24.3], [-1.2, 3.92, 25.22], [1.59, 8.61, 25.29], [-0.42, 9.29, 25.38], [-5.36, 5.92, 25.85], [-1.32, 6.04, 25.89], [-0.53, 1.76, 26.75], [-2.37, 2.97, 26.94], [-2.77, 5.04, 26.99], [0.12, 9.87, 27.28], [-4.54, 5.62, 27.74], [1.66, 7.68, 28.09], [-6.42, 5.95, 28.49], [-0.48, 8.3, 28.59], [-1.49, 3.15, 28.92], [-3.33, 5.7, 29.43], [-1.44, 5.0, 29.76], [2.42, 7.86, 30.04], [-0.76, 0.9, 30.28], [0.34, 9.56, 30.17], [3.35, 4.65, 43.35], [0.67, 5.23, 43.41], [1.66, 2.53, 43.41], [1.16, 3.88, 41.2], [-3.31, 9.53, 41.21], [-1.55, 4.41, 41.21], [-0.64, 5.42, 39.01], [2.0, 4.96, 39.01], [0.32, 2.79, 39.01], [3.34, 4.64, 36.79], [0.72, 5.22, 36.78], [1.59, 2.55, 36.79], [1.16, 3.89, 34.57], [-3.31, 9.5, 34.58], [-1.53, 4.45, 34.58], [-0.7, 5.52, 32.38], [2.06, 5.03, 32.35], [0.23, 3.06, 32.1], [-0.24, 7.74, 43.35], [-2.93, 8.32, 43.41], [-1.94, 5.62, 43.41], [-2.43, 6.97, 41.2], [0.28, 6.44, 41.21], [-5.15, 7.5, 41.21], [-4.23, 8.51, 39.01], [-1.59, 8.05, 39.01], [-3.28, 5.88, 39.01], [-0.25, 7.74, 36.8], [-2.87, 8.29, 36.78], [-2.01, 5.64, 36.79], [-2.44, 6.98, 34.56], [0.29, 6.44, 34.61], [-5.17, 7.47, 34.63], [-4.38, 8.51, 32.48], [-1.71, 8.19, 32.29], [-3.4, 5.88, 32.44], [-1.03, 3.1, 43.35], [-3.71, 3.68, 43.41], [2.44, 7.16, 43.41], [1.95, 8.51, 41.2], [-0.5, 1.8, 41.21], [-0.77, 9.04, 41.21], [0.15, 10.06, 39.01], [-2.38, 3.42, 39.01], [1.1, 7.43, 39.01], [-1.03, 3.11, 36.79], [-3.66, 3.67, 36.81], [2.37, 7.17, 36.81], [2.0, 8.51, 34.64], [-0.5, 1.78, 34.61], [-0.7, 9.07, 34.56], [0.28, 9.94, 32.0], [-2.23, 3.35, 32.47], [1.21, 7.4, 32.47], [-4.62, 6.2, 43.35], [-0.12, 0.59, 43.41], [-1.15, 10.26, 43.41], [-1.65, 11.61, 41.2], [-4.1, 4.89, 41.21], [2.83, 5.95, 41.21], [3.74, 6.97, 39.01], [-5.97, 6.51, 39.01], [-2.49, 10.52, 39.01], [-4.62, 6.18, 36.79], [-0.06, 0.56, 36.79], [-1.22, 10.25, 36.8], [-1.68, 11.56, 34.61], [-4.12, 4.85, 34.58], [2.84, 5.95, 34.57], [3.88, 7.02, 32.39], [-5.84, 6.34, 32.52], [-2.61, 10.55, 32.17]], "largest_force_eV_per_A": 0.069}, "notes_on_the_results": {"warnings": ["The Fermi level has reached r²SCAN's own conduction band, whose carriers hold it back, so the barriers are less sure. The edges are read just behind the relaxed atoms.", "A negative barrier's size isn't reliable, since the edges were corrected after the charge had settled, and the k-mesh misses the band's extremum. It means that there is little or no barrier, and that the other is about the gap.", "The crystals have begun to react or mix, and the values include that. These atoms have lost at least half of their shortest bonds to their own crystal, and are bonded to the other: 1 O of In₄Sn₃O₁₂ (from In to Si)."]}, "run_times": ["structure search with the learned potential PET-MAD and D3 (224 atoms): 693 s on 16 vCPUs (Intel Xeon).", "r²SCAN+rVV10 potentials and edges of a bulk crystal in our DFT code (38 atoms): 14 s on 16 vCPUs (AMD EPYC).", "HSE06 band edges of a bulk crystal in our DFT code (38 atoms): 17 s on 60 vCPUs (AMD EPYC).", "r²SCAN+rVV10 relaxation of a slab in our DFT code, 7 runs (72 to 224 atoms): 91 to 1,336 s each on 16 vCPUs (AMD EPYC, Intel Xeon).", "r²SCAN+rVV10 single point of a slab in our DFT code, 3 runs (224 atoms): 263 to 470 s each on 60 vCPUs (Intel Xeon).", "r²SCAN+rVV10 single point of a slab in our DFT code, 4 runs (72 to 152 atoms): 120 to 269 s each on 16 vCPUs (AMD EPYC, Intel Xeon)."]}